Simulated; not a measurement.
{"material": "P6₃/mmc V₂AlC(0001) on R3m GeTe(11-20)", "family": "metals on semiconductors and insulators", "design": {"substrate": "GeTe", "film": "V2AlC", "fit": 1}, "method": "One abrupt interface between two stoichiometric slabs in vacuum, at 0 K, with the film strained to the substrate. Indices are on the axes of each space group's standard setting. Each crystal was relaxed beforehand in r²SCAN+rVV10 in VASP. The learned potential PET-MAD ranked its faces and endings, and with D3 chose the arrangement, and but for magnetic metals and some other magnets set the film's thinning and inner displacements and each slab's far face, which DFT holds as they are. r²SCAN+rVV10 in our DFT code (PAW, 480 eV, dipole correction) relaxed up to 6 Å on each side of the interface, and the same atoms of each slab alone, for up to three pairs of endings. The values are those of the pair with the highest work of separation less the cost of its two cuts, which is the potential's less what the bare slabs gain in DFT. Band edges are those of the unstrained bulk crystals in HSE06, plus any spin–orbit shift, lined up by the atoms' potentials in each slab's middle, and followed to the interface along any field there. The spin–orbit shifts of GeTe are HSE06's own, on that build. They're how far the whole zone's edges move, against the mean potential, when the coupling is turned on.", "check_against_measurements": {"summary": "The barriers were compared with published measurements on 249 pairs, whatever face was measured and with a pair's two barriers related by its measured gap, and were 0.45 eV off for electrons and 0.53 for holes (root mean square), with the largest misses on wide gaps. Their differences between two substrates under one metal beat predicting none, though for electrons only narrowly without the gaps of over 5 eV, but those between two metals on one substrate didn't: they were 0.44 eV off against 0.38, though 70% of those measured at 0.2 eV or more had the right sign. The works were compared with those of 62 pairs, mostly from liquid drops on ceramics or glass and then raised by 28% (the median by which the solid metals' calculated surface energies exceed their liquids' measured surface tensions), and were 0.76 J/m² too high on average, most of all on nitrides, SiC and diamond, and their differences were worse than predicting none (1.04 against 0.54 J/m²). The dipole is unchecked. Where two metals' barriers were calculated to differ by 0.65 eV or more, the measured difference was typically a third of that, so a ranking of metals is the calculation's, and may not hold in real contacts. The 25 electron barriers that were calculated at 0.6 eV or less, with 1.5 eV or more for holes, were 0.5 eV too low on average. About a fifth of the library was added after this comparison: most of its magnets, ordered alloys and semimetals, every crystal of over 24 atoms, and those with Pr, Nd or a noble gas. Eleven electron barriers with those metals, seven of them Cr's, were then 0.77 eV off, or 0.43 without Cr on BN, which was 2.2 eV too low. Three more were stopped unfinished.", "properties": {"electron barrier": {"bar": "missed, with an error in a change of substrate of 0.63 eV, against a bar of 0.40 and 1.31 for predicting no change", "least_change_taken_as_resolved": "0.65 eV"}, "hole barrier": {"bar": "missed, with an error in a change of substrate of 0.80 eV, against a bar of 0.40 and 1.71 for predicting no change", "least_change_taken_as_resolved": "0.8 eV"}}, "failed": {"a barrier's change between two metals on one substrate": "an error of 0.44 eV, against a bar of 0.40 and 0.38 for predicting no change", "work of separation": "an error in a change of 1.04 J/m², against a bar of 0.45 and 0.54 for predicting no change"}}, "known_limit": "Against measurements of liquid metals on crystals with a gap, this method's works of separation did worse than predicting no change. They are those of ideal, clean faces, and can be many times the measured ones, above all on diamond, SiC and nitrides. Our DFT code often warns that a k-mesh, which is shifted off Γ, lacks the crystal's symmetry. For 107 bulk crystals with that warning, the HSE06 gaps were within 0.1 eV of VASP's. Its effect on the slabs is untested.", "warnings": ["Nothing tests how far the two crystals would react in time, or whether this interface could be grown. Other faces, endings or oxygen contents can give very different values."], "caution": "Some of these results are doubtful; see the notes after them.", "substrate": {"formula": "GeTe", "space_group": "R3m", "lattice_lengths_A": [4.177, 4.177, 10.751], "face": "(11-20)", "cells_in_the_ending": 1, "outer_planes_before_relaxing": "GeTe, GeTe at 2.1 Å", "on_the_relaxed_bare_face": "each element's outermost atom lies at a depth of 0.0 Å for Te and 0.2 Å for Ge", "hse06_gap_eV": 0.6, "r2scan_rvv10_gap_without_spin_orbit_coupling_eV": 0.55, "spin_orbit_coupling_included": true, "bare_ionisation_energy_eV": 4.65, "bare_electron_affinity_eV": 4.05}, "film": {"formula": "V2AlC", "space_group": "P6_3/mmc", "lattice_lengths_A": [2.88, 2.88, 13.097], "face": "(0001)", "cells_in_the_ending": 1, "outer_planes_before_relaxing": "V, C at 1.1 Å, V at 2.3 Å", "on_the_relaxed_bare_face": "each element's outermost atom lies at a depth of 0.0 Å for V, 1.1 Å for C and 4.4 Å for Al", "note": "The lattice lengths are the unstrained crystal's, and the bare levels the strained film's.", "bare_work_function_eV": 4.93}, "fit": "11 cells of V₂AlC(0001) on 3 of GeTe(11-20), with [14-50] along [1-102], in 77.8 Å² and 154 atoms; the film is strained by +0.3% and −1.8% in the plane and +0.5% along its normal", "values": {"electron_barrier_eV": 0.38, "hole_barrier_eV": 0.22, "work_of_separation_J_per_m2": 3.09, "shortest_distance_across_A": 2.4, "interface_dipole_eV": 0.5}, "standard_errors": {}, "definitions": {"electron_barrier_eV": "The substrate's conduction edge less the Fermi level.", "hole_barrier_eV": "The Fermi level less the substrate's valence edge.", "work_of_separation_J_per_m2": "The energy to part the interface into two relaxed slabs, with the film still strained.", "shortest_distance_across_A": "The shortest distance between an atom of the substrate and one of the film.", "interface_dipole_eV": "How far joining raises the film's levels against the substrate's, from where a common vacuum level puts them."}, "search": ["the learned potential PET-MAD, with D3's dispersion, relaxed 32 placings of 2 pairs of endings, and has a work of separation of 3.36 J/m² for this one", "GeTe ends, before relaxing and in one cell of its face, in GeTe, GeTe at 2.1 Å", "V₂AlC ends, before relaxing and in one cell of its face, in V, C at 1.1 Å, V at 2.3 Å"], "other_endings": [], "bonding": "shortest distance across 2.40 Å (V–Ge, the film's atom first); contacts within 1.17 times their covalent radii and 0.7 Å of both atoms' shortest: V–Ge 11.6 per nm² at 2.40–2.81 Å, V–Te 11.6 per nm² at 2.60–2.99 Å", "structure": {"cell_A": [[4.6, 6.002, 0.0], [-8.358, 6.002, 0.0], [0.0, 0.0, 48.0]], "symbols": "Ge Te Ge Te Ge Te Ge Te Ge Te Ge Te Ge Te Ge Te Ge Te Ge Te Ge Te Ge Te Ge Te Ge Te Ge Te Ge Te Ge Te Ge Te Ge Te Ge Te Ge Te Ge Te Ge Te Ge Te Ge Te Ge Te Ge Te Ge Te Ge Te Ge Te Ge Te Ge Te Ge Te Al V C V Al V C V Al V C V Al V C V Al V C V Al V C V Al V C V Al V C V Al V C V Al V C V Al V C V Al V C V Al V C V Al V C V Al V C V Al V C V Al V C V Al V C V Al V C V Al V C V Al V C V Al V C V", "substrate_atoms": 66, "positions_from_the_learned_potential_A": [[-4.34, 6.07, 7.09], [0.07, 8.76, 6.82], [-1.96, 8.94, 8.7], [-6.56, 5.78, 8.89], [-4.13, 6.08, 11.16], [0.1, 8.8, 11.09], [-1.76, 8.99, 13.15], [-6.51, 5.79, 13.15], [-4.06, 5.99, 15.24], [0.11, 8.8, 15.24], [-1.76, 8.99, 17.33], [-6.51, 5.79, 17.33], [-4.06, 5.99, 19.41], [0.11, 8.8, 19.41], [-1.76, 8.99, 21.5], [-6.51, 5.79, 21.5], [-4.25, 5.98, 23.69], [0.1, 8.82, 23.68], [-1.92, 8.72, 25.6], [-6.43, 5.88, 25.54], [-3.09, 6.31, 28.16], [0.27, 8.88, 27.97], [4.3, 6.07, 7.09], [-4.25, 8.76, 6.82], [2.08, 2.94, 8.7], [2.08, 5.78, 8.89], [-0.09, 0.08, 11.16], [-4.22, 8.8, 11.09], [2.28, 2.99, 13.15], [2.13, 5.79, 13.15], [4.58, 5.99, 15.24], [-4.21, 8.8, 15.24], [2.28, 2.99, 17.33], [2.13, 5.79, 17.33], [4.58, 5.99, 19.41], [-4.21, 8.8, 19.41], [2.28, 2.99, 21.5], [2.13, 5.79, 21.5], [-3.76, 11.96, 23.61], [-4.17, 8.84, 23.73], [-6.15, 8.56, 25.96], [2.19, 5.97, 25.63], [-5.32, 7.47, 28.13], [-3.84, 10.43, 28.06], [-0.02, 6.07, 7.09], [-0.21, 2.76, 6.82], [-2.24, 2.94, 8.7], [-2.24, 5.78, 8.89], [0.19, 6.08, 11.16], [-0.18, 2.79, 11.09], [-2.04, 2.99, 13.15], [-2.19, 5.79, 13.15], [0.26, 5.99, 15.24], [-0.17, 2.79, 15.24], [-2.04, 2.99, 17.33], [-2.19, 5.79, 17.33], [0.26, 5.99, 19.41], [-0.17, 2.79, 19.41], [-2.04, 2.99, 21.5], [-2.19, 5.79, 21.5], [0.16, 5.93, 23.63], [-0.2, 2.83, 23.64], [-2.2, 2.81, 25.59], [-2.21, 5.87, 25.63], [1.69, 6.02, 28.19], [-0.29, 2.98, 27.91], [-1.3, 3.4, 41.18], [-0.99, 1.76, 38.97], [0.23, 2.86, 37.84], [-1.31, 3.4, 36.7], [-1.0, 1.77, 34.55], [-1.33, 3.41, 32.35], [0.22, 2.87, 31.25], [-0.99, 1.75, 30.13], [-3.17, 5.58, 41.18], [-2.85, 3.94, 38.97], [-1.63, 5.04, 37.84], [-3.17, 5.58, 36.7], [-2.86, 3.96, 34.55], [-3.17, 5.55, 32.39], [-1.62, 5.03, 31.21], [-2.88, 3.99, 30.04], [-5.03, 7.76, 41.18], [-4.72, 6.13, 38.97], [-3.49, 7.22, 37.84], [-5.03, 7.77, 36.7], [-4.72, 6.14, 34.55], [-5.03, 7.77, 32.41], [-3.49, 7.19, 31.29], [-4.74, 6.14, 30.17], [2.38, 6.67, 41.18], [2.69, 5.04, 38.97], [3.92, 6.13, 37.84], [2.38, 6.68, 36.7], [2.69, 5.05, 34.55], [2.38, 6.69, 32.37], [3.94, 6.12, 31.25], [2.74, 5.02, 30.14], [0.52, 8.85, 41.18], [0.83, 7.22, 38.97], [-2.54, 2.31, 37.84], [0.51, 8.86, 36.7], [0.83, 7.23, 34.55], [0.55, 8.86, 32.38], [-2.54, 2.32, 31.18], [0.8, 7.23, 30.12], [-5.94, 5.03, 41.18], [-1.03, 9.4, 38.97], [-4.4, 4.49, 37.84], [-5.95, 5.04, 36.7], [-1.04, 9.41, 34.55], [-5.93, 5.04, 32.41], [-4.4, 4.47, 31.23], [-1.07, 9.4, 30.16], [0.56, 1.21, 41.18], [-7.49, 5.58, 38.97], [-6.26, 6.67, 37.84], [0.55, 1.22, 36.7], [-7.5, 5.59, 34.55], [0.54, 1.23, 32.4], [-6.26, 6.69, 31.3], [-7.44, 5.57, 30.17], [1.47, 3.94, 41.18], [-6.58, 8.31, 38.97], [-5.35, 9.4, 37.84], [1.46, 3.95, 36.7], [1.77, 2.32, 34.55], [1.47, 3.94, 32.38], [-5.35, 9.36, 31.23], [-6.62, 8.27, 30.12], [-0.39, 6.12, 41.18], [-0.08, 4.49, 38.97], [1.15, 5.58, 37.84], [-0.4, 6.13, 36.7], [-0.09, 4.5, 34.55], [-0.39, 6.13, 32.39], [1.17, 5.59, 31.27], [-0.03, 4.52, 30.11], [-2.25, 8.31, 41.18], [-1.94, 6.67, 38.97], [-0.71, 7.77, 37.84], [-2.26, 8.31, 36.7], [-1.95, 6.68, 34.55], [-2.27, 8.32, 32.41], [-0.71, 7.8, 31.28], [-1.93, 6.68, 30.2], [-4.11, 10.49, 41.18], [-3.8, 8.86, 38.97], [-2.58, 9.95, 37.84], [-4.12, 10.5, 36.7], [-3.81, 8.87, 34.55], [-4.14, 10.49, 32.4], [-2.6, 9.95, 31.29], [-3.8, 8.81, 30.14]], "relaxed_positions_A": [[-4.34, 6.07, 7.09], [0.07, 8.76, 6.82], [-1.96, 8.94, 8.7], [-6.56, 5.78, 8.89], [-4.13, 6.08, 11.16], [0.1, 8.8, 11.09], [-1.76, 8.99, 13.15], [-6.51, 5.79, 13.15], [-4.06, 5.99, 15.24], [0.11, 8.8, 15.24], [-1.76, 8.99, 17.33], [-6.51, 5.79, 17.33], [-4.06, 5.99, 19.41], [0.11, 8.8, 19.41], [-1.76, 8.99, 21.5], [-6.51, 5.79, 21.5], [-4.22, 5.96, 23.69], [0.08, 8.78, 23.65], [-1.93, 8.77, 25.53], [-6.46, 5.77, 25.51], [-3.03, 5.98, 28.2], [0.3, 8.83, 28.0], [4.3, 6.07, 7.09], [-4.25, 8.76, 6.82], [2.08, 2.94, 8.7], [2.08, 5.78, 8.89], [-0.09, 0.08, 11.16], [-4.22, 8.8, 11.09], [2.28, 2.99, 13.15], [2.13, 5.79, 13.15], [4.58, 5.99, 15.24], [-4.21, 8.8, 15.24], [2.28, 2.99, 17.33], [2.13, 5.79, 17.33], [4.58, 5.99, 19.41], [-4.21, 8.8, 19.41], [2.28, 2.99, 21.5], [2.13, 5.79, 21.5], [-3.77, 11.95, 23.58], [-4.18, 8.79, 23.72], [-6.09, 8.46, 26.01], [2.11, 5.82, 25.66], [-5.17, 7.46, 28.14], [-3.9, 10.49, 28.08], [-0.02, 6.07, 7.09], [-0.21, 2.76, 6.82], [-2.24, 2.94, 8.7], [-2.24, 5.78, 8.89], [0.19, 6.08, 11.16], [-0.18, 2.79, 11.09], [-2.04, 2.99, 13.15], [-2.19, 5.79, 13.15], [0.26, 5.99, 15.24], [-0.17, 2.79, 15.24], [-2.04, 2.99, 17.33], [-2.19, 5.79, 17.33], [0.26, 5.99, 19.41], [-0.17, 2.79, 19.41], [-2.04, 2.99, 21.5], [-2.19, 5.79, 21.5], [0.19, 5.92, 23.61], [-0.2, 2.77, 23.63], [-2.15, 2.76, 25.61], [-2.23, 5.78, 25.66], [1.41, 5.81, 28.2], [-0.16, 2.85, 27.89], [-1.28, 3.41, 41.18], [-0.97, 1.77, 38.97], [0.25, 2.87, 37.84], [-1.29, 3.41, 36.7], [-0.98, 1.79, 34.55], [-1.31, 3.42, 32.35], [0.24, 2.86, 31.25], [-0.94, 1.76, 30.15], [-3.15, 5.59, 41.18], [-2.83, 3.96, 38.97], [-1.61, 5.05, 37.84], [-3.15, 5.6, 36.7], [-2.84, 3.97, 34.55], [-3.14, 5.56, 32.38], [-1.6, 5.04, 31.2], [-2.86, 3.98, 30.07], [-5.01, 7.77, 41.18], [-4.7, 6.14, 38.97], [-3.47, 7.23, 37.84], [-5.01, 7.78, 36.7], [-4.7, 6.15, 34.55], [-5.01, 7.77, 32.39], [-3.46, 7.2, 31.27], [-4.71, 6.12, 30.16], [2.4, 6.68, 41.18], [2.71, 5.05, 38.97], [3.94, 6.14, 37.84], [2.4, 6.69, 36.7], [2.71, 5.06, 34.55], [2.39, 6.69, 32.37], [3.96, 6.12, 31.24], [2.74, 5.02, 30.15], [0.54, 8.86, 41.18], [0.85, 7.23, 38.97], [-2.52, 2.32, 37.84], [0.53, 8.87, 36.7], [0.85, 7.24, 34.55], [0.55, 8.86, 32.38], [-2.52, 2.32, 31.19], [0.83, 7.23, 30.12], [-5.92, 5.04, 41.18], [-1.01, 9.41, 38.97], [-4.38, 4.5, 37.84], [-5.93, 5.05, 36.7], [-1.02, 9.42, 34.55], [-5.93, 5.04, 32.4], [-4.38, 4.48, 31.24], [-1.04, 9.4, 30.18], [0.58, 1.22, 41.18], [-7.47, 5.59, 38.97], [-6.24, 6.69, 37.84], [0.57, 1.23, 36.7], [-7.48, 5.6, 34.55], [0.56, 1.23, 32.39], [-6.23, 6.69, 31.28], [-7.43, 5.57, 30.18], [1.49, 3.95, 41.18], [-6.56, 8.32, 38.97], [-5.33, 9.41, 37.84], [1.48, 3.96, 36.7], [1.79, 2.33, 34.55], [1.47, 3.94, 32.37], [-5.34, 9.38, 31.22], [-6.59, 8.27, 30.1], [-0.37, 6.13, 41.18], [-0.06, 4.5, 38.97], [1.17, 5.59, 37.84], [-0.38, 6.14, 36.7], [-0.07, 4.51, 34.55], [-0.37, 6.13, 32.38], [1.17, 5.59, 31.25], [-0.02, 4.49, 30.06], [-2.23, 8.32, 41.18], [-1.92, 6.68, 38.97], [-0.69, 7.78, 37.84], [-2.24, 8.32, 36.7], [-1.93, 6.7, 34.55], [-2.25, 8.32, 32.41], [-0.68, 7.79, 31.29], [-1.89, 6.69, 30.19], [-4.09, 10.5, 41.18], [-3.78, 8.87, 38.97], [-2.56, 9.96, 37.84], [-4.1, 10.51, 36.7], [-3.79, 8.88, 34.55], [-4.13, 10.49, 32.39], [-2.58, 9.96, 31.29], [-3.77, 8.83, 30.15]], "largest_force_eV_per_A": 0.034}, "notes_on_the_results": {"warnings": ["The joined cell has rearranged, moving an atom of Ge in GeTe by 3.6 Å, and another search could end elsewhere.", "The comparison with measurements had no search of the whole zone, and took every spin–orbit shift from r²SCAN, so it doesn't test how the edges of GeTe are found here."]}, "run_times": ["structure search with the learned potential PET-MAD and D3 (154 atoms): 303 s on 16 vCPUs (AMD EPYC).", "r²SCAN+rVV10 potentials and edges of a bulk crystal in our DFT code (2 atoms): 11 s on 16 vCPUs (AMD EPYC).", "HSE06 band edges of a bulk crystal in our DFT code (2 atoms): 11 s on 16 vCPUs (AMD EPYC).", "r²SCAN+rVV10 relaxation of a slab in our DFT code, 3 runs (66 to 154 atoms): 60 to 364 s each on 16 vCPUs (AMD EPYC, Intel Xeon).", "r²SCAN+rVV10 single point of a slab in our DFT code, 3 runs (66 to 154 atoms): 73 to 740 s each on 16 vCPUs (AMD EPYC, Intel Xeon).", "HSE06 band edges of GeTe, at listed points and over the zone, in our DFT code (2 atoms): 11 s on 16 vCPUs (AMD EPYC).", "HSE06 band edges of GeTe over the zone, without and with spin–orbit coupling, each started from r²SCAN, in our DFT code (2 atoms): 110 s on 16 vCPUs (Intel Xeon)."]}